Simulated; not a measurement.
{"film": "amorphous Ga–Zn oxide (Ga:Zn = 1:1)", "defect": "a doubly ionised oxygen vacancy", "series": "Oxygen vacancies in whole cells of amorphous In–Ga–Zn oxides, from film to film", "method": "Plane-wave PAW DFT in our DFT code, at the one k-point (¼, ¼, ¼) and at the film's own fixed lattice. r²SCAN found the structures, with the middle of a smooth cutoff at 330 eV in the searches and then at 540 eV. HSE06, DD-PBE0 and HISS are single points at those structures, at 510 eV. DD-PBE0 has 1/ε∞ = 0.306 of exact exchange, by the film's calculated ε∞, and HISS is a double range-separated hybrid. An even number of electrons was relaxed without spin, and then tested for a lower magnetic state in r²SCAN, but not in the hybrids. \"HSE06, relaxed\" has each structure converged again in HSE06. The search alone was at the k-point (½, ½, ½). A site is named by the metals about its O in the perfect film. A vacancy's site is the O's place that is left over when all O are matched to those by the least movement. The vacancy was relaxed at every O, and again with each near O halfway into it. Further starts came from a learned potential, which relaxed nine hard shakes at every O, and annealed the 16 lowest sites for 16 ps at up to 900 K. The neutral vacancy was relaxed at every O and about the lowest ionised forms, with metals drawn together, but had no anneal of its own, which may raise the level. A neutral form counts only if it keeps its electrons, though one that gives them to the conduction band may lie lower. A minimum or a hop wasn't kept if its atoms that move over 0.5 Å (16 or more, for a neutral form) form a chain across the cell, and so join their own images. A glass can relax for good when it's disturbed. So at low or limiting minima the defect was undone and the film relaxed, and any gain of over 0.05 eV was added back there, and at each minimum that is nearer to that film than to the first. That test can miss a gain, so a low site may still owe some of its depth to one. It can also find a gain that a form hadn't taken, which puts that form too high. A vacancy's O was put back in its own place and in other holes, 24 of them for the lowest sites. Hops between those minima were then tried in rounds, the likeliest to carry the flow first, by nudged elastic bands, and each saddle was converged and relaxed down both sides. It gets the lesser of their gains, and lies no lower than either. A converged elastic band also joins its own ends, at its top, and a low one that failed to was run longer, with twice the images. A band can step over a narrow saddle or a gain, or pass through a minimum or a hop that spans the cell, and so may join its ends too low. A minimum's chain across the cell was counted from the first film. But once the search had ended, up to two refused minima of charge +2 were tested further, if they lay over 0.05 eV under the lowest and had no chain as counted from a film that had relaxed for good. Each was kept if it stayed that low after more tests for a gain, and also after allowing for its change against plain vacancies in a cell four times as large. A gain that those tests found was also added back at any kept minimum that is nearer to its film than to every earlier one. The long-range barrier is the top of the lowest way that was found from a site to its own periodic image, over the cell's lowest site, without the zero-point energy. The diffusivity D is that of one defect in equilibrium on the whole periodic network, as the mean of three axes. The search aims at the lowest way in any direction, so D is often that of one channel, which repeats from cell to cell. Rates are from harmonic transition-state theory with quantum modes and no thermal expansion, times Skodje and Truhlar's tunnelling factor for a parabolic barrier. A prefactor is one saddle's rate divided by exp(−barrier/kT), so it includes the zero-point energy, which the barrier leaves out. Every method's rate has r²SCAN's prefactor, in which any other mode within 15 cm⁻¹ of zero counts as 15. The modes are the whole cell's, at the search's settings. A site's share of the time includes its vibrations' free energy, and a rate from the lowest site counts only for that site's share. Only the sites and saddles that matter most were converged at 540 eV, and have their own hybrids and modes. The rest keep the search's energies, moved as those moved on average, though a hybrid can reorder them by a few tenths of an eV. A linear fit of ours, of the hybrids' energies to interatomic distances, then picked any further minima of charge +2 that a hybrid might put under the lowest, and up to three of those were converged too. One was passed over if it lay in another relaxed film, or if its own or a neighbour's undoing showed a gain in r²SCAN, or by that fit one of over half its depth in a hybrid. No value is the fit's. It also picked saddles to converge, where their assumed heights made a hybrid's way across seem too low or too high. A step's free energy is never taken as lower than that of either end. Where unconverged minima more than halved D in that way, the weightiest were converged too. A missed hop would make D too low, and a missed deeper site too high. A real film also has rarer and deeper sites than one cell, and other defects that trap, so fewer defects should move more slowly there. A formation energy has the Fermi level at the same method's conduction edge, with the atoms at rest, counts O from ½O₂ and H from ½H₂, and has Kumagai and Oba's correction for a charge's images, as the mean over the cell's converged structures at that charge. The level is the Fermi level at which the lowest forms that were found at the two charges tie, wherever they lie in the cell. It's counted from that edge, so one in the gap is negative. D is the vacancy's, as the net flow of O that it carries, and not a tracer's. D at the edge is for the Fermi level at the conduction edge, if the ionised vacancy freely becomes the cell's lowest neutral one, which is assumed not to move. That one's hops would raise it, and a lower neutral form would lower it. It leaves out the charge +1, and the change in vibrations between those two. In, Ga and Zn count as bonded to O within 2.65, 2.35 and 2.5 Å, and to H within 2.45, 2.2 and 2.25. A bond to O is broken or made if it passes that by 0.15 Å on both sides.", "film's_making": "The film is modelled by 8 cubic, periodic and stoichiometric cells of 162 atoms, with no surface and no hydrogen of their own. A learned potential cooled each from a melt, at 10 K/ps from 1,900 to 700 K, at no pressure. r²SCAN relaxed the cells to zero pressure, though a cube keeps a shear stress of about 1 GPa, and aged them: it put a vacancy (neutral, and +2) or a proton at each O, or a hydride beside each metal atom, relaxed, undid that and relaxed again, and kept any form that was over 0.04 eV lower with no O–O or metal–metal bond. A wider search can still find lower ones. A sputtered or ALD film isn't made so, and its structure may differ.", "known_errors": "An ionised vacancy's change fills much of so small a cell, so one cell's figures are rough. In six cells of different compositions, r²SCAN's search went on with more starts at every O, about 65% more hops and a longer anneal at 1,000 K. That found a lower way across in three, by 0.10 to 0.32 eV, and moved the barrier by 0.13 eV (root mean square; 9%) and D at 300 °C by 0.9 of a decade. In 12 cells the lowest site and the two weightiest saddles were converged again in a cell eight times as large, in r²SCAN at the lower cutoff and with no new search. The heights of 19 saddles moved by 0.27 eV (root mean square; 19% of the mean barrier), and by up to 0.8, while 5 didn't converge. None of those cells was of lowered density. A minimum that is nearer to several relaxed films than to the first takes the greatest of their gains, which may be too much. At the search's own sites every method takes r²SCAN's gain, which the lowest has in about a third of the cells. Some of a site's depth in a hybrid may be a gain of the film's that r²SCAN lacks. The remaining tests were of single hops in such films. At the full cutoff and with opposite finite differences, 12 hops' r²SCAN prefactors moved by 0.08 of a decade (root mean square; 20%), but the harmonic approximation itself wasn't tested. At the same structures, 31 r²SCAN barriers differed in VASP by 0.05 eV (root mean square; 6%). Against the RPA at the same structures, 36 barriers of defects with H were on average 12% lower in r²SCAN, and 7 to 8% in HSE06 and DD-PBE0, while HISS's scattered by 12%. For 24 of bare vacancies, the root mean square difference was 5% in HSE06 and DD-PBE0, 10% in r²SCAN and 14% in HISS.", "lab_check": "We found no measured barrier or rate that is known to be this defect's, so these values are unchecked. Models of films' anneals and transistors' drift that were built on like calculations have missed their tests against measurements.", "cell": {"name": "cell 6", "atoms": "Ga36 Zn36 O90", "side_Å": 12.66, "film's_density_g/cm³": 5.17, "defects_per_cm³": "5e+20"}, "search": "716 relaxations and 630 tried hops gave 543 minima and 321 saddles that were kept. Of those, 5 sites and 2 tops were converged at 540 eV and kept, which in r²SCAN at 300 °C have 100% of the defect's time and 99% of the resistance. The main ones are given.", "lowest_sites": [{"site": "O 129 (Ga2Zn)", "film's_change": {"furthest_move": "O by 1.44 Å", "move_over_0.5_Å": "7 O and 1 Ga", "bonds_broken": "1 Ga–O and 2 Zn–O", "bonds_made": "3 Ga–O and 1 Zn–O"}, "over_the_lowest_eV": {"r²SCAN": 0.0, "HSE06": 0.0, "DD-PBE0": 0.0, "HISS": 0.0, "HSE06, relaxed": 0.0}, "share_of_the_defect's_time_in_r²SCAN": {"100 °C": "11%", "400 °C": "6%"}}, {"site": "O 129 (Ga2Zn)", "film's_change": {"furthest_move": "O by 1.42 Å", "move_over_0.5_Å": "8 O, 1 Ga and 2 Zn", "bonds_broken": "1 Ga–O and 3 Zn–O", "bonds_made": "2 Ga–O and 3 Zn–O"}, "over_the_lowest_eV": {"r²SCAN": 0.05, "HSE06": 0.07, "DD-PBE0": 0.09, "HISS": 0.14, "HSE06, relaxed": 0.07}, "share_of_the_defect's_time_in_r²SCAN": {"100 °C": "4%", "400 °C": "4%"}}, {"site": "O 91 (GaZn2)", "film's_change": {"furthest_move": "Zn by 2.46 Å", "move_over_0.5_Å": "5 Zn, 8 O and 2 Ga", "bonds_broken": "2 Ga–O and 5 Zn–O", "bonds_made": "2 Ga–O and 7 Zn–O"}, "over_the_lowest_eV": {"r²SCAN": 0.06, "HSE06": 0.11, "DD-PBE0": 0.1, "HISS": 0.15, "HSE06, relaxed": 0.11}, "share_of_the_defect's_time_in_r²SCAN": {"100 °C": "82%", "400 °C": "79%"}}], "lowest_way_across_in_r²SCAN": {"steps": 10, "sites": "O 118 (Ga2Zn), O 120 (GaZn2), O 86 (Zn3), O 94 (GaZn3), O 149 (Ga3Zn), O 118 (Ga2Zn)"}, "limiting_steps": [{"step": "O moves into the vacancy", "top": "a saddle", "sites": ["Ga3Zn", "Ga2Zn"], "O_moves_Å": 2.01, "film's_change": {"furthest_move": "O by 2.01 Å", "move_over_0.5_Å": "2 O and 1 Zn", "bonds_broken": "1 Zn–O", "bonds_made": "1 Ga–O and 1 Zn–O"}, "moving_O's_metals": "Ga at 1.79 Å (4 O), Ga at 1.81 Å (4 O)", "atoms_within_3.5_Å_of_the_moving_O_xyz": "O 0.00 0.00 0.00; Ga -1.43 -1.02 -0.34; Ga 1.62 0.56 -0.59; O -2.63 0.29 0.09; O 1.69 2.04 0.49; Ga -1.91 1.19 1.51; O -0.41 0.80 2.57; O 2.28 -1.14 -1.03; Ga 0.67 -0.77 2.62; O 0.63 -2.44 1.67; O -1.66 -1.74 -2.04; Zn 1.72 -2.66 -0.01; O -1.92 -2.62 0.45; Zn 0.32 3.35 0.47; O -1.65 2.92 0.85", "imaginary_wavenumber_cm⁻¹": 82, "over_the_lowest_site_eV": {"r²SCAN": 1.57, "HSE06": 1.63, "DD-PBE0": 1.64, "HISS": 1.67, "HSE06, relaxed": 1.63}, "prefactor_from_r²SCAN's_lowest_site_THz": {"100 °C": 9.8, "200 °C": 11.0, "300 °C": 12.0, "400 °C": 12.0}, "share_of_the_network's_resistance_in_r²SCAN": {"100 °C": "96%", "400 °C": "85%"}, "sets_the_barrier_in": ["r²SCAN", "HSE06", "DD-PBE0", "HISS", "HSE06, relaxed"]}, {"step": "the film rearranges about the defect", "top": "a saddle", "sites": ["GaZn2"], "O_moves_Å": 1.09, "film's_change": {"furthest_move": "O by 1.55 Å", "move_over_0.5_Å": "4 O and 1 Ga", "bonds_broken": "1 Ga–O and 1 Zn–O", "bonds_made": "1 Ga–O"}, "moving_O's_metals": "Zn at 1.90 Å (4 O), Zn at 1.92 Å (4 O), Zn at 1.97 Å (4 O)", "atoms_within_3.5_Å_of_the_moving_O_xyz": "O 0.00 0.00 0.00; Zn -1.33 1.15 -0.71; Zn -0.37 -0.93 1.64; Zn 1.31 1.37 0.54; Ga 1.21 -1.55 -1.67; O -0.23 -2.60 -0.95; O 0.84 2.46 -1.16; O 2.82 0.21 0.62; O -1.71 2.09 1.35; Zn -1.97 -1.99 -1.17; O -2.92 -0.28 -0.80; O 1.84 -0.03 -2.50; O 0.95 -2.34 1.89; O -2.41 -0.99 1.95; Zn 2.58 -1.24 1.94; O 1.20 2.36 2.24; O 2.28 -2.57 -0.57", "imaginary_wavenumber_cm⁻¹": 45, "over_the_lowest_site_eV": {"r²SCAN": 1.49, "HSE06": 1.51, "DD-PBE0": 1.51, "HISS": 1.59}, "prefactor_from_r²SCAN's_lowest_site_THz": {"100 °C": 17.0, "200 °C": 18.0, "300 °C": 18.0, "400 °C": 19.0}, "share_of_the_network's_resistance_in_r²SCAN": {"100 °C": "4%", "400 °C": "12%"}, "notes": ["Here, a run in relaxed HSE06 failed."]}], "long-range_barrier_eV": {"r²SCAN": 1.57, "HSE06": 1.63, "DD-PBE0": 1.64, "HISS": 1.67, "HSE06, relaxed": 1.63}, "its_range_across_methods": {"eV": 0.1, "percent_of_their_mean": 6}, "that_barrier_plus_the_lowest_site's_formation_energy_eV": {"r²SCAN": 4.64, "HSE06": 5.08, "DD-PBE0": 6.26, "HISS": 6.25, "HSE06, relaxed": 5.1}, "plainly_relaxed_vacancies_over_the_lowest_site_in_r²SCAN_eV": {"least": 0.0, "median": 1.9}, "level_(+2/0)_between_the_lowest_forms,_from_the_conduction_edge_eV": {"r²SCAN": -0.05, "HSE06": -0.34, "DD-PBE0": -0.86, "HISS": -0.68, "HSE06, relaxed": -0.35}, "diffusivity": {"100 °C": {"log10_of_D_in_cm²/s": {"r²SCAN": -23.5, "HSE06": -23.8, "DD-PBE0": -24.0, "HISS": -24.1, "HSE06, relaxed": -23.8}, "range_in_decades": 0.5, "log10_of_D_at_the_edge": {"r²SCAN": -24.0, "HSE06": -32.5, "DD-PBE0": -46.7, "HISS": -42.3, "HSE06, relaxed": -32.8}}, "200 °C": {"log10_of_D_in_cm²/s": {"r²SCAN": -19.1, "HSE06": -19.2, "DD-PBE0": -19.4, "HISS": -19.4, "HSE06, relaxed": -19.3}, "range_in_decades": 0.3, "log10_of_D_at_the_edge": {"r²SCAN": -19.4, "HSE06": -25.9, "DD-PBE0": -37.1, "HISS": -33.6, "HSE06, relaxed": -26.1}}, "300 °C": {"log10_of_D_in_cm²/s": {"r²SCAN": -16.2, "HSE06": -16.3, "DD-PBE0": -16.5, "HSE06, relaxed": -16.3}, "range_in_decades": 0.2}, "400 °C": {"log10_of_D_in_cm²/s": {"r²SCAN": -14.2, "HSE06": -14.3, "DD-PBE0": -14.4, "HISS": -14.4, "HSE06, relaxed": -14.3}, "range_in_decades": 0.2, "log10_of_D_at_the_edge": {"r²SCAN": -14.4, "HSE06": -18.6, "DD-PBE0": -26.4, "HISS": -24.0, "HSE06, relaxed": -18.7}}}, "Arrhenius_fit_of_D": {"activation_energy_eV": {"r²SCAN": 1.54, "HSE06": 1.57, "DD-PBE0": 1.59, "HISS": 1.61, "HSE06, relaxed": 1.57}, "log10_of_D0_in_cm²/s": {"r²SCAN": -2.7, "HSE06": -2.5, "DD-PBE0": -2.5, "HISS": -2.3, "HSE06, relaxed": -2.5}}, "notes": ["The defect was undone at 24 minima of charge +2, and the film gained under 0.05 eV at each.", "At 1 of the converged sites and tops the run in relaxed HSE06 failed or moved away, so the HSE06 single point stands in, plus the others' mean change on relaxing."], "run_times": ["rough r²SCAN relaxations of a search, in our DFT code, 104 runs (162 atoms): 35 to 1,157 s each on 4 vCPUs (AMD EPYC, Intel Xeon).", "rough r²SCAN searches for saddles, from guesses or nudged elastic bands, with their descents, in our DFT code, 539 runs (161 atoms): 77 to 7,229 s each on 4 vCPUs (AMD EPYC, Intel Xeon).", "rough r²SCAN searches for saddles, from guesses or nudged elastic bands, with their descents, in our DFT code, 91 runs (161 atoms): 100 to 1,474 s each on 8 vCPUs (AMD EPYC, AMD EPYC 9755, Intel Xeon).", "rough r²SCAN relaxations of a search, in our DFT code, 2 runs (162 atoms): 59 to 356 s each on 8 vCPUs (AMD EPYC 9755).", "rough r²SCAN relaxations of a search, in our DFT code, 13 runs (162 atoms): 10 to 34 s each on one H100.", "r²SCAN relaxation and single point, in our DFT code, 5 runs (161 atoms): 304 to 431 s each on 8 vCPUs (AMD EPYC 9755).", "single points in HSE06, DD-PBE0, HISS, with the search for lower states, in our DFT code, 7 runs (161 atoms): 35 to 60 s each on one H100.", "HSE06 relaxation and single point, in our DFT code, 5 runs (161 atoms): 19 to 24 s each on one H100.", "the whole cell's rough r²SCAN force constants, by finite differences, in our DFT code, 7 runs (161 atoms): 110 to 179 s each on one H100.", "r²SCAN saddle search and single point, in our DFT code, 2 runs (161 atoms): 370 to 393 s each on 8 vCPUs (AMD EPYC 9755).", "HSE06 saddle search and single point, in our DFT code (161 atoms): 32 s on one H100.", "the molecule O₂ in each method, in our DFT code (2 atoms): 79 s on one H200."]}